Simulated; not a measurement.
{"series": "Pairs of Sc on a site of Zr with a defect on a site of Zr in monoclinic ZrO2, at the charge 0", "what_changes": "the partner", "about": "These values are gathered from the members' own records, and the series may have further members that aren't given here. A pair of members is compared in the methods that have both. The methods disagree on it if two put it in opposite orders, each by more than any stated margin, and it's otherwise too close to tell if one is within that margin. Signs are counted likewise. A percentage is null where the mean size is within the margin. Agreement between methods doesn't show that they're right.", "quantities": [{"quantity": "the relaxation volume, in Å³", "methods_and_checks": ["Plane-wave PAW DFT, from supercells' stresses, with each method on its own lattice. Against measurements, and as a share of their mean size, HSE06 missed the volumes of 12 dopants in Si, Ge, GaAs and diamond by 20% on average, the pressure shifts of 16 levels in Si, Ge, GaAs and InP by 19%, and the traceless dipoles of 6 defects in Si and diamond by 26%, with every clear sign right. Most of those levels' shifts are largely the band's own. No other host was checked, and so no oxide or nitride."], "members": [{"member": "Nb on a site of Zr", "HSE06": -4.4, "DD-r²SCAN": -4.6, "r²SCAN": -4.5}, {"member": "Sc on a site of Zr", "HSE06": -1.2, "DD-r²SCAN": -0.8, "r²SCAN": -1.4}, {"member": "Ta on a site of Zr", "HSE06": -4.3, "DD-r²SCAN": -4.5, "r²SCAN": -4.6, "HSEsol": -4.4}], "agreement": {"margin": 0.7, "all methods": {"on_each_member's_sign": {"agree": 3, "disagree": 0}, "on_each_pair's_order": {"agree": 2, "disagree": 0, "too_close_to_tell": 1}}, "DD-r²SCAN against HSE06": {"on_each_member's_sign": {"agree": 3, "disagree": 0}, "on_each_pair's_order": {"agree": 2, "disagree": 0, "too_close_to_tell": 1}, "mean_difference": 0.0, "mean_absolute_difference_as_percent_of_the_mean_size": 8.1, "mean_absolute_difference_in_changes_between_members_as_percent_of_their_mean_size": 18.8}, "r²SCAN against HSE06": {"on_each_member's_sign": {"agree": 3, "disagree": 0}, "on_each_pair's_order": {"agree": 2, "disagree": 0, "too_close_to_tell": 1}, "mean_difference": -0.2, "mean_absolute_difference_as_percent_of_the_mean_size": 6.1, "mean_absolute_difference_in_changes_between_members_as_percent_of_their_mean_size": 6.3}}}]}